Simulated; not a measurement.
{"formula": "V3Ru4Cu", "space_group": "R-3m", "property": "Bader charges", "method": {"name": "r²SCAN, with Bader's analysis of the density", "program": "our DFT code", "known_error": "In our tests on over 100 crystals, our DFT code's and VASP's mean charges of an element differed by 0.01 e in the median, and by about 0.3 e at most, in perchlorates, where our DFT code's match a calculation with all the electrons."}, "notes": ["A Bader charge is not an oxidation state: in a salt it's usually smaller, and in an alloy it also counts how the atoms share the space.", "Our own script averages the atoms' charges, and gives any maximum of the density on a bond between two like atoms of a non-metal or metalloid to those atoms.", "Electrons between the atoms, as in an electride, count as an atom's unless the density has a maximum there."], "values": {"mean_charges_e": {"V": 1.17, "Ru": -0.86, "Cu": -0.08}, "mean_basin_volumes_Å3": {"V": 9.0, "Ru": 16.7, "Cu": 11.2}}, "structure": {"cell": {"a": 4.204, "c": 20.59}, "sites": [["V", "3a", 0, 0, 0], ["V", "6c", 0, 0, 0.2436], ["Ru", "6c", 0, 0, 0.1197], ["Ru", "6c", 0, 0, 0.371], ["Cu", "3b", 0, 0, 0.5]], "relaxed_in": "r²SCAN", "starting_structure": "a guess, made by putting other elements into another crystal's structure, and relaxing or resizing it with learned potentials"}, "ground_state": {"method": "r²SCAN", "program": "our DFT code", "energy_above_hull_meV_per_atom": 0, "magnetic_order": "none"}, "run_times": {"this_property": ["Our DFT code, r²SCAN single point with Bader charges (8 atoms, 864 k-points): 29 s on 4 vCPUs (AMD EPYC)."]}}